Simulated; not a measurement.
{"series": "Adsorption of SiMe2(NMe2)2 on bare oxides", "what_changes": "the oxide", "about": "These values are gathered from the members' own records, and the series may have further members that aren't given here. A pair of members is compared in the methods that have both. The methods disagree on it if two put it in opposite orders, each by more than any stated margin, and it's otherwise too close to tell if one is within that margin. Signs are counted likewise. A percentage is null where the mean size is within the margin. Agreement between methods doesn't show that they're right.", "quantities": [{"quantity": "adsorption energy, in eV", "methods_and_checks": ["Plane-wave PAW DFT, with one adsorbate in a periodic slab's cell. A learned potential proposed the poses, r²SCAN+rVV10 relaxed the best, and the other functionals took its lowest structure, which they relaxed again on metals and left as it was elsewhere, so another form may be lower in them. Each value is for the lowest structure found in which the adsorbate stays whole, counted from the clean slab and the free adsorbate, and is negative for binding. A member that reacted in every start, or in effect in its lowest structure, is missing. Reactions weren't searched for and no barrier was calculated, so a member with no remark on a lower product may be only metastable too. Members can also differ in their cell, as each one's coverage shows, and unlike surfaces in their slab's thickness and in how fully they're ended."], "members": [{"member": "bare MgO(100)", "note": "0.7 per nm²; N bonded to the surface's Mg at 2.45 Å; its class is unchecked against measurements", "r²SCAN+rVV10": -0.97, "rev-vdW-DF2": -0.72, "RPBE-D3": -1.31, "HSE06-D3": -1.26, "ωB97M-V": -1.08}, {"member": "bare α-Al₂O₃(0001)", "note": "0.7 per nm²; N bonded to the surface's Al at 2.03 Å; the search also met a lower product of a reaction, at -2.62 eV in r²SCAN+rVV10; its class is unchecked against measurements", "r²SCAN+rVV10": -2.51, "rev-vdW-DF2": -2.22, "RPBE-D3": -2.33, "HSE06-D3": -2.74, "ωB97M-V": -2.61}, {"member": "bare α-quartz SiO₂(0001), closed by siloxane bridges", "note": "0.7 per nm²; no bond to the surface; its class is unchecked against measurements", "r²SCAN+rVV10": -0.5, "rev-vdW-DF2": -0.44, "RPBE-D3": -0.53, "HSE06-D3": -0.59, "ωB97M-V": -0.58}, {"member": "bare anatase TiO₂(101)", "note": "0.9 per nm²; N bonded to the surface's Ti at 2.42 Å; its class is unchecked against measurements", "r²SCAN+rVV10": -1.56, "rev-vdW-DF2": -1.27, "RPBE-D3": -1.42, "HSE06-D3": -1.68, "ωB97M-V": -1.67}, {"member": "bare Cu₂O(111)", "note": "0.8 per nm²; N bonded to the surface's Cu at 1.97 Å; counted from a metastable form of the clean slab; its class is unchecked against measurements", "r²SCAN+rVV10": -1.91, "rev-vdW-DF2": -1.61, "RPBE-D3": -2.07, "HSE06-D3": -1.99, "ωB97M-V": -2.0}, {"member": "bare wurtzite ZnO(10-10)", "note": "0.7 per nm²; N bonded to the surface's Zn at 2.15 Å; its class is unchecked against measurements", "r²SCAN+rVV10": -2.15, "rev-vdW-DF2": -1.79, "RPBE-D3": -2.1, "HSE06-D3": -2.04, "ωB97M-V": -2.18}, {"member": "bare β-Ga₂O₃(010)", "note": "0.7 per nm²; N bonded to the surface's Ga at 2.09 Å; counted from a metastable form of the clean slab; the search also met a lower product of a reaction, at -4.16 eV in r²SCAN+rVV10; its class is unchecked against measurements", "r²SCAN+rVV10": -2.73, "rev-vdW-DF2": -2.29, "RPBE-D3": -2.12, "HSE06-D3": -2.64, "ωB97M-V": -2.8}, {"member": "bare bixbyite Y₂O₃(111)", "note": "0.5 per nm²; N bonded to the surface's Y at 2.68 Å; its class is unchecked against measurements", "r²SCAN+rVV10": -1.61, "rev-vdW-DF2": -1.35, "RPBE-D3": -1.47, "HSE06-D3": -1.78, "ωB97M-V": -1.76}, {"member": "bare monoclinic ZrO₂(-111)", "note": "0.8 per nm²; N bonded to the surface's Zr at 2.54 Å; its class is unchecked against measurements", "r²SCAN+rVV10": -1.83, "rev-vdW-DF2": -1.53, "RPBE-D3": -1.61, "HSE06-D3": -1.98, "ωB97M-V": -2.05}, {"member": "bare α-MoO₃(010)", "note": "0.8 per nm²; no bond to the surface; on a denser k-mesh than usual; this state may have a partly filled band, so its energy may depend more than usual on the coverage; the search also met a lower product of a reaction, at -1.30 eV in r²SCAN+rVV10; its class is unchecked against measurements; its own record has a doubt", "r²SCAN+rVV10": -1.04, "rev-vdW-DF2": -1.02, "RPBE-D3": -0.97}, {"member": "bare bixbyite In₂O₃(111)", "note": "0.6 per nm²; N bonded to the surface's In at 2.42 Å; its class is unchecked against measurements", "r²SCAN+rVV10": -1.86, "rev-vdW-DF2": -1.41, "RPBE-D3": -1.35, "HSE06-D3": -1.82, "ωB97M-V": -1.95}, {"member": "bare rutile SnO₂(110)", "note": "0.8 per nm²; N bonded to the surface's Sn at 2.43 Å; the search also met a lower product of a reaction, at -2.78 eV in r²SCAN+rVV10; its class is unchecked against measurements", "r²SCAN+rVV10": -2.36, "rev-vdW-DF2": -1.85, "RPBE-D3": -1.59, "HSE06-D3": -2.31, "ωB97M-V": -2.57}, {"member": "bare hexagonal La₂O₃(0001)", "note": "0.8 per nm²; N bonded to the surface's La at 2.61 Å; its class is unchecked against measurements", "r²SCAN+rVV10": -1.15, "rev-vdW-DF2": -0.79, "RPBE-D3": -0.72, "HSE06-D3": -1.54, "ωB97M-V": -1.18}, {"member": "bare monoclinic HfO₂(-111)", "note": "0.8 per nm²; N bonded to the surface's Hf at 2.56 Å; the search also met a lower product of a reaction, at -2.72 eV in r²SCAN+rVV10; its class is unchecked against measurements", "r²SCAN+rVV10": -1.84, "rev-vdW-DF2": -1.48, "RPBE-D3": -1.54, "HSE06-D3": -1.91, "ωB97M-V": -2.03}, {"member": "bare monoclinic WO₃(001)", "note": "0.9 per nm²; H partly bonded to the surface's W at 2.59 Å; on a denser k-mesh than usual; this state may have a partly filled band, so its energy may depend more than usual on the coverage; its class is unchecked against measurements; its own record has a doubt", "r²SCAN+rVV10": -1.14, "rev-vdW-DF2": -1.06, "RPBE-D3": -1.21}], "agreement": {"margin": 0.05, "all methods": {"on_each_member's_sign": {"agree": 15, "disagree": 0}, "on_each_pair's_order": {"agree": 80, "disagree": 9, "too_close_to_tell": 16}}, "rev-vdW-DF2 against r²SCAN+rVV10": {"on_each_member's_sign": {"agree": 15, "disagree": 0}, "on_each_pair's_order": {"agree": 97, "disagree": 1, "too_close_to_tell": 7}, "mean_difference": 0.289, "mean_absolute_difference_as_percent_of_the_mean_size": 17.2, "mean_absolute_difference_in_changes_between_members_as_percent_of_their_mean_size": 21.9}, "RPBE-D3 against r²SCAN+rVV10": {"on_each_member's_sign": {"agree": 15, "disagree": 0}, "on_each_pair's_order": {"agree": 84, "disagree": 9, "too_close_to_tell": 12}, "mean_difference": 0.188, "mean_absolute_difference_as_percent_of_the_mean_size": 16.0, "mean_absolute_difference_in_changes_between_members_as_percent_of_their_mean_size": 47.2}, "HSE06-D3 against r²SCAN+rVV10": {"on_each_member's_sign": {"agree": 13, "disagree": 0}, "on_each_pair's_order": {"agree": 69, "disagree": 1, "too_close_to_tell": 8}, "mean_difference": -0.1, "mean_absolute_difference_as_percent_of_the_mean_size": 8.2, "mean_absolute_difference_in_changes_between_members_as_percent_of_their_mean_size": 24.2}, "ωB97M-V against r²SCAN+rVV10": {"on_each_member's_sign": {"agree": 13, "disagree": 0}, "on_each_pair's_order": {"agree": 70, "disagree": 0, "too_close_to_tell": 8}, "mean_difference": -0.114, "mean_absolute_difference_as_percent_of_the_mean_size": 6.4, "mean_absolute_difference_in_changes_between_members_as_percent_of_their_mean_size": 9.9}}}]}